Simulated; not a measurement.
{"formula": "RaTeF", "space_group": "C2/m", "property": "orbital make-up of the electronic states", "method": {"name": "r²SCAN+rVV10, with Löwdin's projections of the states", "program": "our DFT code", "known_error": "In our tests on 61 crystals, our DFT code and VASP agreed within 0.05 eV on a centre and 1 point on a share nine times in ten, but another choice of orbitals often changes a share by 10 to 60% of itself, and typically moves a centre by 0.1 eV, or by 0.3 for an early metal's d and 0.7 for a metal's p."}, "notes": ["Our DFT code projects the states on free atoms' orbitals, made orthogonal by Löwdin's method, and our own script averages over energy, so counts and shares are approximate.", "A shell's centre is the mean energy of the middle 80% of its filled states, over all its element's atoms, and its marks are the means around their 10% and 90% points. Its count includes its share of the bonds, so a formally empty shell has one too.", "What a shell has below the lowest energy that is counted, as in the 2s bands of N, O and F, is left out, so its count can be short.", "Energies are from the valence-band top, and states are counted down to −12 eV, or −17 for Te 5s. A shell may have gaps between its marks, so its centre is a mean and needn't be a level. Weight in a distant band can pull a mark far out, and the centre too.", "The shares of the highest filled and the lowest empty state are means over any states that are degenerate with them. Those within 0.3 eV can differ, since a flatter band nearby can outweigh that state.", "The rest of the states lies in shells that aren't named, such as most elements' outer s, or in no orbital, as between the atoms. Most metals' empty p shells aren't projected on, so their neighbours' counts and shares take in part of that weight.", "The empty d shell of Ra is projected on for the shares, and not for the counts.", "The d shell of Ra is wide enough to take in part of the neighbours' states, so its weight in the filled states can be too high.", "These states are calculated without spin–orbit coupling, which would split Te 5p.", "The remaining notes are on the crystal's structure and ground state.", "Nearly all the compounds of Ra from which the hull is built are copies of like elements' compounds, so a missing competing phase is likelier than usual.", "The gap in r²SCAN+rVV10 is typically 20 to 30% too narrow, by our tests.", "With spin–orbit coupling a gap in r²SCAN+rVV10 is usually too narrow, so it needn't be nearer the real one than the gap without."], "values": {"filled_shells": {"Te 5s": {"electrons_per_atom": 1.9, "centre_eV": -10.26, "lower_mark_eV": -12.0, "upper_mark_eV": -8.4}, "Te 5p": {"electrons_per_atom": 4.8, "centre_eV": -1.61, "lower_mark_eV": -4.0, "upper_mark_eV": -0.2}, "F 2p": {"electrons_per_atom": 5.8, "centre_eV": -4.66, "lower_mark_eV": -5.2, "upper_mark_eV": -4.3}}, "shares_within_0.3_eV_of_the_valence_band_top_percent": {"Te 5p": 85, "Ra 6d": 9, "F 2p": 2, "the rest": 4}, "shares_within_0.3_eV_of_the_conduction_band_bottom_percent": {"Te 5p": 66, "Ra 6d": 16, "Te 5s": 8, "F 2p": 2, "the rest": 9}, "shares_of_the_highest_filled_state_percent": {"Te 5p": 86, "Ra 6d": 10, "F 2p": 2, "the rest": 3}, "shares_of_the_lowest_empty_state_percent": {"Te 5p": 62, "Ra 6d": 19, "Te 5s": 8, "F 2p": 2, "the rest": 10}}, "structure": {"cell": {"a": 6.763, "b": 6.829, "c": 7.884, "beta": 103.27}, "sites": [["Ra", "4i", 0.2156, 0, 0.8207], ["Te", "4i", 0.3336, 0, 0.363], ["F", "4g", 0, 0.2358, 0]], "relaxed_in": "r²SCAN+rVV10", "starting_structure": "a guess, made by putting other elements into another crystal's structure, with its cell estimated from like compounds, by learned potentials and a fit to DFT's volumes"}, "ground_state": {"method": "r²SCAN+rVV10", "program": "our DFT code", "energy_above_hull_meV_per_atom": 17, "magnetic_order": "none"}, "run_times": {"this_property": ["Our DFT code, r²SCAN+rVV10 single point with density of states, 2 runs (6 atoms, 144 k-points, 1,152-point k-mesh for the density of states): 17 to 30 s each on 16 vCPUs (Intel Xeon).", "Of these, the runs added for the analysis of the shells (methods run: r²SCAN+rVV10) used 4.5 vCPU-minutes.", "Of these, the runs added for the analysis of the band edges (methods run: r²SCAN+rVV10) used 8.0 vCPU-minutes.", "A calculation may also rest on runs that weren't added for it."]}}